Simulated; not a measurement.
{"formula": "Eu(NH3)2Cl2", "space_group": "C2/m", "property": "effective masses", "method": {"name": "r²SCAN+rVV10 without spin–orbit coupling or phonons, as the bare bands' conductivity masses, averaged over each edge's carriers at 300 K", "program": "The DFT code and BoltzTraP2 26.3.1", "known_error": "We have no test on magnets or on bands as narrow as its holes', whose masses depend strongly on the functional, and whose real carriers often hop as small polarons."}, "notes": ["A carrier's mass is the harmonic mean over directions.", "The distance to the next band is the least at one k-point, among the states within 0.1 eV of the edge.", "A density-of-states mass is that of one band with both spins which would hold as many carriers.", "Spin–orbit coupling on its heavy atoms can change the masses markedly.", "The moments are held in their order, which a real crystal may have lost at 300 K. Another order, even of nearly the same energy, can halve or double a heavy mass.", "Values are capped at 50 mₑ. A heavier mass is only rough, and the interpolation's noise can make it far too light.", "r²SCAN+rVV10 puts europium's filled 4f states too high, so the holes here may be theirs where a real crystal's aren't.", "Coordinates of k are in the reciprocal axes of the conventional cell.", "The remaining notes are on the crystal's structure and ground state.", "r²SCAN can make the volume of a compound of divalent Eu 5% too small.", "r²SCAN puts europium's filled 4f states too high, so the real gap may be much wider than r²SCAN's.", "r²SCAN+rVV10 can choose the wrong magnetic order, or give one to a crystal that really has none."], "caution": "Some of these results are doubtful; see the notes after them.", "structure": {"cell": {"a": 12.987, "b": 4.271, "c": 5.964, "beta": 94.34}, "sites": [["Eu", "2a", 0, 0, 0], ["N", "4i", 0.1394, 0, 0.3446], ["H", "4i", 0.2119, 0, 0.2899], ["H", "8j", 0.135, 0.1886, 0.448], ["Cl", "4i", 0.3924, 0, 0.2002]], "relaxed_in": "r²SCAN+rVV10", "starting_structure": "a guess, made by putting other elements into another crystal's structure, and relaxing or resizing it with learned potentials"}, "values": {"electron_mass_mₑ": 0.46, "electron_masses_by_direction_mₑ": {"at 14° from c": 0.45, "at 14° from the normal to the bc plane": 0.46, "along b": 0.47}, "electron_density_of_states_mass_mₑ": 0.28, "effective_density_of_conduction_states_at_300_K_per_cm3": 3.8e+18, "conduction_bottom_at": "Γ", "distance_to_the_next_conduction_band_of_its_spin_eV": 0.57, "distance_to_the_conduction_bottom_of_the_other_spin_eV": 0.15, "hole_mass_mₑ": "over 50", "hole_masses_by_direction_mₑ": {"along b": "over 50", "at 9° from [101]": "over 50", "at 30° from c": "over 50"}, "hole_density_of_states_mass_mₑ": 31, "effective_density_of_valence_states_at_300_K_per_cm3": 4.4e+21, "valence_top_at": "zone-boundary point k = (1, 0, −0.5)", "distance_to_the_next_valence_band_of_its_spin_eV": 0.03, "distance_to_the_valence_top_of_the_other_spin_eV": "over 3"}, "ground_state": {"method": "r²SCAN+rVV10", "program": "dft", "energy_above_hull_meV_per_atom": 0, "magnetic_order": "ferromagnetic", "kind_of_order_is_decided_in_this_method": false}, "notes_on_the_results": {"notes": ["The valence band comes within 0.02 eV of its top at Γ too.", "Holes, whose edge lies at the zone-boundary point k = (1, 0, −0.5): 90 mₑ along b, 730 at 9° from [101] and 1100 at 30° from c, with a harmonic mean of 220. Their band comes within 0.02 eV of that edge at Γ, where the gap counts as direct. Their density-of-states mass, that of one band with both spins which would hold as many carriers as all their valleys do, is 31.4 mₑ. At the edge's own wavevector, the next band of its spin lies 0.05 eV lower. Among the states within 0.1 eV of the edge, that vertical distance falls to about 0.03 eV. The other spin's edge lies about 4.69 eV lower.", "The gap of these bands, 0.64 eV, is well under HSE06's, 2.83, so their edges may be other states than the real ones, or have other shapes.", "The interpolation failed our checks on a uniform k-mesh of 320 points, so these masses are from one of 960, with any finer points near the band edges.", "The remaining notes are on the crystal's structure and ground state.", "The crystal's relaxation began in space group P-1 with 11 atoms in the primitive cell, and ended within 0.03 Å of the higher symmetry of space group C2/m.", "The magnetic order is undecided, since the lowest states are too close to rank with confidence.", "The gap depends on the order: in r²SCAN+rVV10 and on the same k-points, another state, with opposed spins and no net moment, has a gap that is 0.07 eV wider."]}, "run_times": {"this_property": ["r²SCAN+rVV10 single point with band energies, 10 runs (11 atoms, 288 k-points, spin-polarised): from 14 s (bands at 320 k-points) to 46 s (bands at 482 k-points) on 16 vCPUs (Intel Xeon), summing to 4.5 min.", "BoltzTraP2, band interpolation and Boltzmann transport (11 atoms, 9 bands, 513 irreducible k-points): 10 s on 4 vCPUs (AMD EPYC).", "BoltzTraP2, band interpolation and Boltzmann transport (11 atoms, 9 bands, 1,658 irreducible k-points): 66 s on 32 vCPUs (AMD EPYC).", "Together these used 1.8 vCPU-hours."]}}